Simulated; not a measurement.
{"formula": "FrSeO2F", "space_group": "P2_1/m", "property": "relaxed structure and formation energy", "method": {"name": "r²SCAN", "program": "dft", "known_error": "On oxides and halides in our tests, it missed measured formation enthalpies by 0.07 eV per atom and volumes by 1% on average."}, "notes": ["The values with spin–orbit coupling rest on a further run, with no atom moved. All the others leave it out.", "The hull is built from a list of measured and predicted phases of these elements, in the same method. Most of those were relaxed by a learned potential and then loosely by DFT, which in a few left the potential's cell as it was.", "Our list of phases has no other structure of this formula, so none was compared.", "Nearly all the compounds of Fr from which the hull is built are copies of like elements' compounds, so a missing competing phase is likelier than usual.", "Francium has no stable isotope, so this crystal is radioactive.", "The gap in r²SCAN is typically 20 to 30% too narrow, by our tests."], "structure": {"cell": {"a": 4.92, "b": 6.609, "c": 7.757, "beta": 106.43}, "sites": [["Fr", "2e", 0.1678, 0.25, 0.319], ["Se", "2e", 0.4265, 0.25, 0.8581], ["O", "4f", 0.3507, 0.0496, 0.7285], ["F", "2e", 0.822, 0.25, 0.8951]], "relaxed_in": "r²SCAN", "before_relaxation": {"source": "a guess, made by putting other elements into another crystal's structure, with its cell estimated from like compounds, by learned potentials and a fit to DFT's volumes", "space_group": "P2_1/m", "cell": {"a": 4.908, "b": 6.574, "c": 7.731, "beta": 106.45}, "sites": [["Fr", "2e", 0.1727, 0.25, 0.3131], ["Se", "2e", 0.4104, 0.25, 0.8513], ["O", "4f", 0.3365, 0.0469, 0.7186], ["F", "2e", 0.8137, 0.25, 0.8932]]}}, "values": {"formation_energy_eV_per_atom": -1.624, "energy_above_hull_meV_per_atom": 0, "band_gap_eV": 4.02, "gap_is_direct": true, "least_direct_gap_eV": 4.02, "density_g_per_cm3": 4.85, "volume_Å3_per_atom": 24.19, "magnetic_order": "none", "formation_energy_with_spin_orbit_eV_per_atom": -1.622, "band_gap_with_spin_orbit_eV": 4.0, "least_direct_gap_with_spin_orbit_eV": 4.0, "dimensions_of_bonding": 3, "is_polar": false, "nearest_neighbours_Å": {"Se–O": 1.64, "Se–F": 1.88, "Fr–O": 3.17}, "neighbours": {"Fr": "6 O (2 at 3.17, 2 at 3.19 and 2 at 3.32 Å) and 3 F (1 at 3.25 and 2 at 3.71 Å)", "Se": "2 O at 1.64 Å (108° apart) and 1 F at 1.88 Å", "O": "1 Se at 1.64 Å and 3 Fr (1 at 3.17, 1 at 3.19 and 1 at 3.32 Å)", "F": "1 Se at 1.88 Å and 3 Fr (1 at 3.25 and 2 at 3.71 Å)"}, "shortest_distances_of_other_pairs_Å": {"Fr–Se": 4.01}, "lowest_mixture_of_other_formulas": [{"formula": "Fr2Se2O5", "space_group": "P1", "share_of_atoms": 0.72, "formation_energy_eV_per_atom": -1.301, "structure_is_by_analogy": true}, {"formula": "FrSeF5", "space_group": "Pnma", "share_of_atoms": 0.28, "formation_energy_eV_per_atom": -2.236, "structure_is_by_analogy": true}], "energy_above_that_mixture_meV_per_atom": -61}, "notes_on_the_results": {"notes": ["DFT reaches this structure both by itself and after a learned potential has taken the relaxation's first steps. No distortion of lower symmetry was looked for, except any that an order of spins or orbitals brings, so the crystal may be unstable against one.", "The formation energy is relative to bcc Fr (a calculated form, as the solid has never been made), trigonal Se, O₂ molecules and F₂ molecules.", "The relaxed crystal is itself among the listed phases, one built by analogy with a form of CsSeO₂F.", "No moments survive from a start with parallel spins.", "The band gap is direct, at the zone-boundary point k = (0.5, 0, −0.5). The conduction bands are as low at the zone-boundary point k = (0.5, 0, 0), to within 0.01 eV. Here k is in the reciprocal axes of the conventional cell."]}, "run_times": {"relaxation_and_ground_state": ["The learned potential PET-MAD, first guess at the structure, which DFT may not use (10 atoms): 10 s on 4 vCPUs (AMD EPYC).", "r²SCAN single point, 4 runs (10 atoms): from 9 s (24 k-points) to 60 s (40 k-points, spin-polarised) on 4 vCPUs (Intel Xeon), summing to 3.0 min.", "r²SCAN relaxation, 2 runs (10 atoms): 58 s (24 k-points, 5 steps) and 2.2 min (40 k-points, 9 steps) on 4 vCPUs (Intel Xeon).", "r²SCAN single point with band energies (10 atoms, 40 k-points, bands at 105 k-points): 11 s on 16 vCPUs (Intel Xeon).", "r²SCAN single point with band energies, 2 runs (10 atoms, 40 k-points): 17 s (bands at 20 k-points) and 19 s (bands at 32 k-points) on 4 vCPUs (Intel Xeon).", "r²SCAN+SOC single point with band energies (10 atoms, 24 k-points, bands at 14 k-points): 33 s on 16 vCPUs (Intel Xeon).", "Together these used 39 vCPU-minutes."]}}